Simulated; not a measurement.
{"series": "Wet etching by water, helped by H₂SO₄, with 3 further water molecules: SiF₃ bound to N", "what_changes": "the group that leaves", "about": "These values are gathered from the members' own records, and the series may have further members that aren't given here. A pair of members is compared in the methods that have both. The methods disagree on it if two put it in opposite orders, each by more than any stated margin, and it's otherwise too close to tell if one is within that margin. Signs are counted likewise. A percentage is null where the mean size is within the margin. Agreement between methods doesn't show that they're right.", "quantities": [{"quantity": "the free-energy barrier at 25 °C, in kJ/mol, as the largest rise from the separate reactants, their complex or an intermediate", "methods_and_checks": ["Each cluster is a free molecule, whose name gives the bond that breaks after a dash, or as atoms 1 and 2 of its SMILES, and one step's rate isn't a film's etch rate. The functionals' values are def2-TZVPD single points by PySCF 2.15.1, in SMD water unless another continuum is named, on B3LYP-D4's structures, which a learned potential proposed, and with B3LYP-D4's vibrations. Any CCSD(T) is Psi4 1.11's DLPNO, with MP2's correction to the basis limit and ωB97M-V's solvation. The separate reactants are the cluster alone, and the etchant with its waters, each at 1 mol/L but for water, which is pure. Every method's barrier is along the path whose top is the lowest found by ωB97M-V, though it may start from a minimum beside that path, and every method's highest free energy is on that same path, which needn't be the lowest by the other methods. These calculations missed their check against measurements. ωB97M-V's barriers are 13 kJ/mol (17%) off on average for molecules in water, and order 49 of 53 clearly different pairs rightly, but its differences are about as far off as the measured ones are large. Against films' etch rates it's 27 kJ/mol (30%) off for Si, Ge and their compounds, and 44 (54%) too low for metals' oxides. It orders only 24 of 35 clear pairs of films rightly, and wrongly makes nitride faster than silica in dilute HF, and Ge slower than Si in H₂O₂.", "Water's own path also runs in such a bath, so a barrier above water's doesn't mean that this etchant slows the step.", "The etchant's parts start together, and the cost of bringing them together from a dilute bath is left out."], "members": [{"member": "SiF₃–NHSiH₃", "note": "Associative. Its zero leaves out the coming together of HSO₄⁻ and H₃O⁺ from a dilute bath, whose free energy is +13 kJ/mol by ωB97M-V at 1 mol/L, from three waters round each. Its record lists a doubt.", "ωB97M-V": 48.2, "PBE0-D3(BJ)": 38.7, "r²SCAN-D4": 42.7, "LC-ωPBE-D3(BJ)": 51.7, "ωB97M-V in C-PCM": 51.6}, {"member": "SiF₃–N(SiH₃)₂", "note": "Associative. Its zero leaves out the coming together of HSO₄⁻ and H₃O⁺ from a dilute bath, whose free energy is +13 kJ/mol by ωB97M-V at 1 mol/L, from three waters round each.", "ωB97M-V": 47.5, "PBE0-D3(BJ)": 54.2, "r²SCAN-D4": 45.1, "LC-ωPBE-D3(BJ)": 45.8, "ωB97M-V in C-PCM": 53.9}], "agreement": {"margin": 4.0, "all methods": {"on_each_member's_sign": {"agree": 2, "disagree": 0}, "on_each_pair's_order": {"agree": 0, "disagree": 1}}, "PBE0-D3(BJ) against ωB97M-V": {"on_each_member's_sign": {"agree": 2, "disagree": 0}, "on_each_pair's_order": {"agree": 0, "disagree": 0, "too_close_to_tell": 1}, "mean_difference": -1.4, "mean_absolute_difference_as_percent_of_the_mean_size": 16.9, "mean_absolute_difference_in_changes_between_members_as_percent_of_their_mean_size": null}, "r²SCAN-D4 against ωB97M-V": {"on_each_member's_sign": {"agree": 2, "disagree": 0}, "on_each_pair's_order": {"agree": 0, "disagree": 0, "too_close_to_tell": 1}, "mean_difference": -3.95, "mean_absolute_difference_as_percent_of_the_mean_size": 8.3, "mean_absolute_difference_in_changes_between_members_as_percent_of_their_mean_size": null}, "LC-ωPBE-D3(BJ) against ωB97M-V": {"on_each_member's_sign": {"agree": 2, "disagree": 0}, "on_each_pair's_order": {"agree": 0, "disagree": 0, "too_close_to_tell": 1}, "mean_difference": 0.9, "mean_absolute_difference_as_percent_of_the_mean_size": 5.4, "mean_absolute_difference_in_changes_between_members_as_percent_of_their_mean_size": null}, "ωB97M-V in C-PCM against ωB97M-V": {"on_each_member's_sign": {"agree": 2, "disagree": 0}, "on_each_pair's_order": {"agree": 0, "disagree": 0, "too_close_to_tell": 1}, "mean_difference": 4.9, "mean_absolute_difference_as_percent_of_the_mean_size": 10.2, "mean_absolute_difference_in_changes_between_members_as_percent_of_their_mean_size": null}}}, {"quantity": "the path's highest free energy above the separate reactants at 25 °C, in kJ/mol", "methods_and_checks": ["Each cluster is a free molecule, whose name gives the bond that breaks after a dash, or as atoms 1 and 2 of its SMILES, and one step's rate isn't a film's etch rate. The functionals' values are def2-TZVPD single points by PySCF 2.15.1, in SMD water unless another continuum is named, on B3LYP-D4's structures, which a learned potential proposed, and with B3LYP-D4's vibrations. Any CCSD(T) is Psi4 1.11's DLPNO, with MP2's correction to the basis limit and ωB97M-V's solvation. The separate reactants are the cluster alone, and the etchant with its waters, each at 1 mol/L but for water, which is pure. Every method's barrier is along the path whose top is the lowest found by ωB97M-V, though it may start from a minimum beside that path, and every method's highest free energy is on that same path, which needn't be the lowest by the other methods. These calculations missed their check against measurements. ωB97M-V's barriers are 13 kJ/mol (17%) off on average for molecules in water, and order 49 of 53 clearly different pairs rightly, but its differences are about as far off as the measured ones are large. Against films' etch rates it's 27 kJ/mol (30%) off for Si, Ge and their compounds, and 44 (54%) too low for metals' oxides. It orders only 24 of 35 clear pairs of films rightly, and wrongly makes nitride faster than silica in dilute HF, and Ge slower than Si in H₂O₂.", "Water's own path also runs in such a bath, so a barrier above water's doesn't mean that this etchant slows the step.", "The etchant's parts start together, and the cost of bringing them together from a dilute bath is left out."], "members": [{"member": "SiF₃–NHSiH₃", "ωB97M-V": 39.3, "PBE0-D3(BJ)": 38.7, "r²SCAN-D4": 33.0, "LC-ωPBE-D3(BJ)": 35.6, "ωB97M-V in C-PCM": 51.6}, {"member": "SiF₃–N(SiH₃)₂", "ωB97M-V": 47.5, "PBE0-D3(BJ)": 54.2, "r²SCAN-D4": 45.1, "LC-ωPBE-D3(BJ)": 45.1, "ωB97M-V in C-PCM": 53.9}], "agreement": {"margin": 4.0, "all methods": {"on_each_member's_sign": {"agree": 2, "disagree": 0}, "on_each_pair's_order": {"agree": 0, "disagree": 0, "too_close_to_tell": 1}}, "PBE0-D3(BJ) against ωB97M-V": {"on_each_member's_sign": {"agree": 2, "disagree": 0}, "on_each_pair's_order": {"agree": 1, "disagree": 0}, "mean_difference": 3.05, "mean_absolute_difference_as_percent_of_the_mean_size": 8.4, "mean_absolute_difference_in_changes_between_members_as_percent_of_their_mean_size": 89.0}, "r²SCAN-D4 against ωB97M-V": {"on_each_member's_sign": {"agree": 2, "disagree": 0}, "on_each_pair's_order": {"agree": 1, "disagree": 0}, "mean_difference": -4.35, "mean_absolute_difference_as_percent_of_the_mean_size": 10.0, "mean_absolute_difference_in_changes_between_members_as_percent_of_their_mean_size": 47.6}, "LC-ωPBE-D3(BJ) against ωB97M-V": {"on_each_member's_sign": {"agree": 2, "disagree": 0}, "on_each_pair's_order": {"agree": 1, "disagree": 0}, "mean_difference": -3.05, "mean_absolute_difference_as_percent_of_the_mean_size": 7.0, "mean_absolute_difference_in_changes_between_members_as_percent_of_their_mean_size": 15.9}, "ωB97M-V in C-PCM against ωB97M-V": {"on_each_member's_sign": {"agree": 2, "disagree": 0}, "on_each_pair's_order": {"agree": 0, "disagree": 0, "too_close_to_tell": 1}, "mean_difference": 9.35, "mean_absolute_difference_as_percent_of_the_mean_size": 21.5, "mean_absolute_difference_in_changes_between_members_as_percent_of_their_mean_size": 72.0}}}]}